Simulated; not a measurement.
{"film": "amorphous In–Ga–Zn oxide (In:Ga:Zn = 1:1:4)", "defect": "one H in an oxygen vacancy", "series": "Single H atoms in oxygen vacancies in amorphous In–Ga–Zn oxide (In:Ga:Zn = 1:1:4), from site to site", "method": "Plane-wave PAW DFT in our DFT code, at the one k-point (¼, ¼, ¼) and at the film's own fixed lattice. r²SCAN found the structures, with the middle of a smooth cutoff at 330 eV in the searches and then at 540 eV. HSE06, DD-PBE0 and HISS are single points at those structures, at 510 eV. DD-PBE0 has 1/ε∞ = 0.272 of exact exchange, by the film's calculated ε∞, and HISS is a double range-separated hybrid. An even number of electrons was relaxed without spin, and then tested for a lower magnetic state in r²SCAN, but in the hybrids only at saddles with a narrow gap. \"HSE06, relaxed\" is no single point, but has each structure converged again in HSE06. At each charge DFT relaxed starting structures about the site, and for a full shell that stayed there a learned potential proposed more. The lowest form at the site was taken, which needn't be the lowest in the cell. Where hops were searched, it then settled, step by step, into any lower minimum that it reaches with its electrons kept, either over less than 0.2 eV or, if that minimum is no hop away, by a way no higher than its lowest hop. Values are for the settled form unless they say otherwise. Only forms with the H on metal were searched, and a hydroxyl beside trapped electrons may lie lower. Further electrons count as the defect's if a metal within 4.2 Å of the H has a good share of them, so their trap may be a new bond beside it. Some starts at −1 moved metals or an O by 1 to 3 Å to make room for one, and how fast such a form arises is unknown. The learned potential followed up only the first round of those starts, and only where that gave a new or lower form. A hop moves an O or H by over 1.5 Å to another site, or changes what an H is bonded to. It keeps any trapped electrons at every minimum and saddle on its way, and in r²SCAN has a barrier back of at least 0.15 eV. Its barrier is r²SCAN's highest saddle over the start, with no zero-point energy or correction for images. Where it has several, those within 0.1 eV of that one were tested too, and some lower ones, as where its prefactor is large. Its rate adds the waiting time over any of them that lengthens the wait by a quarter or more in some method. An untested one may still be the slowest. A rate is along that one way, and counts no time in any minimum but the start. A hop's end may fall further. A single hop may be undone, so these aren't the activation energies of diffusion. Climbing-image nudged elastic bands (NEBs) ran towards the likeliest neighbouring minima. A saddle was sought at each hump, and any that converged was relaxed down both sides, until saddles, or NEBs with no hump, joined the two ends, or a few rounds had run. The lowest hops found are given, with each sort of end in turn. Rates are from harmonic transition-state theory with quantum modes and no thermal expansion, times Skodje and Truhlar's tunnelling factor for a parabolic barrier. A prefactor is one saddle's rate divided by exp(−barrier/kT), so it includes the zero-point energy, which the barrier leaves out. Every method's rate has r²SCAN's prefactor, in which any other mode within 15 cm⁻¹ of zero counts as 15. The modes are the whole cell's, at the lower cutoff. Structures and charges are r²SCAN's. In, Ga and Zn count as bonded to O within 2.65, 2.35 and 2.5 Å, and to H within 2.45, 2.2 and 2.25. A bond to O is broken or made if it passes that by 0.15 Å on both sides. Coordinates are in Å from the O, the vacant site, the H or the middle of two H.", "film's_making": "The film is modelled by 6 cubic, periodic and stoichiometric cells of 156 atoms, with no surface and no hydrogen of their own. A learned potential cooled each from a melt, at 10 K/ps from 1,900 to 700 K, at no pressure. 2 more of this film's cells were dropped for beginning to crystallise. r²SCAN relaxed the cells to zero pressure, though a cube keeps a shear stress of about 1 GPa, and aged them: it put a vacancy (neutral, and +2) or a proton at each O, or a hydride beside each metal atom, relaxed, undid that and relaxed again, and kept any form that was over 0.04 eV lower with no O–O or metal–metal bond. A wider search can still find lower ones. A sputtered or ALD film isn't made so, and its structure may differ.", "known_errors": "At 34 sites r²SCAN's search was repeated with twice the effort and another seed. Of their 50 lowest barriers, 37 stayed within 0.05 eV. The rest moved by a median of 24%, and three several-fold, mostly as the defect began in another form. At the full cutoff and with opposite finite differences, 12 hops' r²SCAN prefactors moved by 0.08 of a decade (root mean square; 20%), but the harmonic approximation itself wasn't tested. Converged again in cells eight times as large, in r²SCAN at the lower cutoff, 61 barriers moved by 0.10 eV (root mean square; 12% of their mean), and most where the defect rearranges the film widely. Nine more had saddles whose filled level lay over r²SCAN's conduction edge or within 0.3 eV of it, and at least four of those ionised. Even with their electrons kept at the defect, the nine fell by 25% on average (17% in HSE06 at those structures), and two by over 75%. At the same structures, 31 r²SCAN barriers differed in VASP by 0.05 eV (root mean square; 6%). Against the RPA at the same structures, 36 barriers of defects with H were on average 12% lower in r²SCAN, and 7 to 8% in HSE06 and DD-PBE0, while HISS's scattered by 12%. For 24 of bare vacancies, the root mean square difference was 5% in HSE06 and DD-PBE0, 10% in r²SCAN and 14% in HISS.", "lab_check": "We found no measured barrier or rate that is known to be this defect's, so these values are unchecked. Models of films' anneals and transistors' drift that were built on like calculations have missed their tests against measurements.", "cell": {"atoms": "In12 Ga12 Zn48 O84", "side_Å": 12.51, "film's_density_g/cm³": 5.7}, "site": "cell 6, site 108 (InZn2), an O that was chosen at random, apart from its cell's others", "charges": [{"charge": "+1", "start": {"vacant_O_site_in_the_perfect_film": {"its_metals_(and_how_many_O_each_has)": "Zn at 1.92 Å (4 O), Zn at 1.92 Å (4 O), In at 2.07 Å (4 O)", "Bader_charge_e": -1.28, "electron's_potential_energy_over_the_mean_at_O_eV": 0.07}, "hydrogen_is": "H on metal", "hydrogen": [{"nearest_O_Å": 2.935, "its_metals": "Zn at 1.65 Å (3 O), Zn at 1.66 Å (3 O)", "Bader_charge_e": -0.39}]}, "search": "61 relaxations at neighbouring places, 54 NEBs and 64 saddles", "hops": [{"hop": "from H on metal to a hydroxyl", "saddles_on_the_way": 5, "H_moves_Å": [2.64], "film's_change": {"furthest_move": "O by 1.13 Å", "move_over_0.5_Å": "2 O, 1 Ga and 3 Zn", "bonds_broken": "1 In–O, 1 Ga–O and 3 Zn–O", "bonds_made": "1 In–O, 2 Ga–O and 3 Zn–O"}, "saddle": {"its_unstable_mode_moves_most": "H", "hydrogen": [{"nearest_O_Å": 1.447, "next_O_Å": 2.6, "between_those_O_Å": 3.19, "nearest_O's_metals": "Zn at 1.98 Å (4 O), In at 2.11 Å (5 O), In at 2.27 Å (6 O)", "its_metals": "Zn at 1.71 Å (2 O), Zn at 1.76 Å (3 O)", "Bader_charge_e": -0.03}], "atoms_within_3.5_Å_of_the_moving_H_xyz": "H 0.00 0.00 0.00; O 0.02 0.09 1.44; Zn -1.33 0.58 -0.89; Zn 0.78 -0.75 -1.39; In 1.84 1.14 1.29; O -2.37 -1.00 -0.36; O 2.60 -0.46 -0.10; Zn -1.41 1.05 2.43; O 0.04 -2.65 -1.45; O -2.49 2.03 -0.84; In 0.77 -1.45 2.93; O -0.61 -2.81 1.80", "imaginary_wavenumber_cm⁻¹": 1021}, "end": {"hydrogen_is": "a hydroxyl", "hydrogen": [{"nearest_O_Å": 0.975, "next_O_Å": 2.32, "between_those_O_Å": 3.08, "nearest_O's_metals": "Zn at 2.05 Å (4 O), In at 2.16 Å (5 O), In at 2.34 Å (6 O)", "Bader_charge_e": 0.57}], "trapped_electrons": {"of_the_highest_filled_level": "Zn with 2 O has 23% (and gains 0.63 e), Zn with 2 O has 20% (and gains 0.52 e)", "closest_of_those_metals": "Zn–Zn at 2.37 Å, against 3.00 in the perfect film"}}, "end_over_the_start_eV": {"r²SCAN": 0.56, "HSE06": 0.59, "DD-PBE0": 0.64, "HISS": 1.01, "HSE06, relaxed": 0.59}, "barrier_eV": {"r²SCAN": 1.33, "HSE06": 1.45, "DD-PBE0": 1.51, "HISS": 1.91, "HSE06, relaxed": 1.46}, "barrier's_range_across_methods": {"eV": 0.57, "percent_of_their_mean": 37}, "zero-point_change_eV": -0.15, "rates": {"100 °C": {"prefactor_THz": 540.0, "log10_of_the_rate_per_second": {"r²SCAN": -3.3, "HSE06": -4.8, "DD-PBE0": -5.7, "HISS": -11.0, "HSE06, relaxed": -5.0}, "range_in_decades": 7.8, "H's_rate_over_D's": 2.7}, "250 °C": {"prefactor_THz": 170.0, "log10_of_the_rate_per_second": {"r²SCAN": 1.4, "HSE06": 0.3, "DD-PBE0": -0.3, "HISS": -4.2, "HSE06, relaxed": 0.1}, "range_in_decades": 5.5, "H's_rate_over_D's": 1.9}, "400 °C": {"prefactor_THz": 100.0, "log10_of_the_rate_per_second": {"r²SCAN": 4.0, "HSE06": 3.2, "DD-PBE0": 2.7, "HISS": -0.3, "HSE06, relaxed": 3.1}, "range_in_decades": 4.3, "H's_rate_over_D's": 1.7}}}, {"hop": "from H on metal to a hydroxyl", "saddles_on_the_way": 5, "H_moves_Å": [1.92], "film's_change": {"furthest_move": "O by 1.14 Å", "move_over_0.5_Å": "2 O, 1 Ga and 1 Zn", "bonds_broken": "1 In–O, 1 Ga–O and 1 Zn–O", "bonds_made": "1 In–O, 2 Ga–O and 4 Zn–O"}, "saddle": {"its_unstable_mode_moves_most": "H", "hydrogen": [{"nearest_O_Å": 1.472, "its_metals": "Zn at 1.86 Å (3 O), Zn at 2.13 Å (2 O)", "Bader_charge_e": 0.07}], "atoms_within_3.5_Å_of_the_moving_H_xyz": "H 0.00 0.00 0.00; O -0.61 1.09 -0.78; Zn -0.30 -0.52 1.75; Zn 1.34 -1.61 0.38; O -1.40 1.05 2.00; In 1.05 1.33 -2.06; Zn -0.97 2.45 0.68; O 1.13 -0.66 -2.62; Zn -2.46 1.15 -1.50; O 2.77 1.37 -0.80; O -1.48 -2.08 1.96; Zn 2.31 2.30 0.84; O 0.67 3.06 1.47", "imaginary_wavenumber_cm⁻¹": 1306}, "end": {"hydrogen_is": "a hydroxyl", "hydrogen": [{"nearest_O_Å": 0.977, "next_O_Å": 2.5, "between_those_O_Å": 2.9, "nearest_O's_metals": "Zn at 2.02 Å (4 O), Zn at 2.17 Å (4 O), In at 2.19 Å (5 O)", "Bader_charge_e": 0.57}], "trapped_electrons": {"of_the_highest_filled_level": "Zn with 3 O has 21% (and gains 0.50 e), Zn with 3 O has 20% (and gains 0.55 e)", "closest_of_those_metals": "Zn–Zn at 2.37 Å, against 3.00 in the perfect film"}}, "end_over_the_start_eV": {"r²SCAN": 0.44, "HSE06": 0.48, "DD-PBE0": 0.54, "HISS": 0.94}, "barrier_eV": {"r²SCAN": 1.44, "HSE06": 1.57, "DD-PBE0": 1.64, "HISS": 2.08, "HSE06, relaxed": 1.58}, "barrier's_range_across_methods": {"eV": 0.64, "percent_of_their_mean": 39}, "zero-point_change_eV": -0.18, "rates": {"100 °C": {"prefactor_THz": 12000.0, "log10_of_the_rate_per_second": {"r²SCAN": -3.4, "HSE06": -5.1, "DD-PBE0": -6.1, "HISS": -12.1, "HSE06, relaxed": -5.2}, "range_in_decades": 8.7, "H's_rate_over_D's": 4.9}, "250 °C": {"prefactor_THz": 2000.0, "log10_of_the_rate_per_second": {"r²SCAN": 1.4, "HSE06": 0.2, "DD-PBE0": -0.5, "HISS": -4.8, "HSE06, relaxed": 0.1}, "range_in_decades": 6.2, "H's_rate_over_D's": 2.4}, "400 °C": {"prefactor_THz": 1000.0, "log10_of_the_rate_per_second": {"r²SCAN": 4.2, "HSE06": 3.3, "DD-PBE0": 2.7, "HISS": -0.6, "HSE06, relaxed": 3.2}, "range_in_decades": 4.8, "H's_rate_over_D's": 1.9}}, "notes": ["At the end, relaxing in HSE06 led to another structure, with a move of 0.6 Å, so that has no value.", "Its prefactor is unusually large, as the modes are much softer at the saddle. The harmonic rate may be too high, or another of its saddles may limit it."]}, {"hop": "from H on metal to a hydroxyl", "saddles_on_the_way": 5, "H_moves_Å": [2.41], "film's_change": {"furthest_move": "O by 1.15 Å", "move_over_0.5_Å": "3 O, 1 Ga and 1 Zn", "bonds_broken": "1 In–O, 1 Ga–O and 1 Zn–O", "bonds_made": "1 In–O, 2 Ga–O and 4 Zn–O"}, "saddle": {"its_unstable_mode_moves_most": "H", "hydrogen": [{"nearest_O_Å": 1.49, "its_metals": "Zn at 1.68 Å (3 O)", "Bader_charge_e": 0.02}], "atoms_within_3.5_Å_of_the_moving_H_xyz": "H 0.00 0.00 0.00; O -0.11 1.47 0.23; Zn -1.18 -1.13 0.36; Zn 1.67 1.61 -0.48; Zn 0.84 -2.28 -0.41; O -2.52 0.26 0.21; Zn -1.80 1.80 -0.76; In 1.72 -0.51 2.23; O -0.05 -1.58 2.44; Zn -0.43 2.21 2.00; O 2.02 0.76 -2.17; O 2.70 0.98 1.09; O -1.58 1.23 -2.63; In 0.26 0.77 -3.36; O 2.61 -2.10 0.86", "imaginary_wavenumber_cm⁻¹": 1220}, "end": {"hydrogen_is": "a hydroxyl", "hydrogen": [{"nearest_O_Å": 0.978, "next_O_Å": 1.99, "between_those_O_Å": 2.64, "nearest_O's_metals": "Zn at 1.99 Å (4 O), Zn at 2.01 Å (4 O), Zn at 2.09 Å (4 O)", "Bader_charge_e": 0.55}], "trapped_electrons": {"of_the_highest_filled_level": "Zn with 3 O has 21% (and gains 0.48 e), Zn with 3 O has 21% (and gains 0.58 e)", "closest_of_those_metals": "Zn–Zn at 2.36 Å, against 3.00 in the perfect film"}}, "end_over_the_start_eV": {"r²SCAN": 0.58, "HSE06": 0.6, "DD-PBE0": 0.66, "HISS": 1.05, "HSE06, relaxed": 0.6}, "barrier_eV": {"r²SCAN": 1.47, "HSE06": 1.66, "DD-PBE0": 1.74, "HISS": 2.23, "HSE06, relaxed": 1.67}, "barrier's_range_across_methods": {"eV": 0.75, "percent_of_their_mean": 43}, "zero-point_change_eV": -0.17, "rates": {"100 °C": {"prefactor_THz": 4100.0, "log10_of_the_rate_per_second": {"r²SCAN": -4.3, "HSE06": -6.8, "DD-PBE0": -7.9, "HISS": -14.5, "HSE06, relaxed": -7.0}, "range_in_decades": 10.2, "H's_rate_over_D's": 3.7}, "250 °C": {"prefactor_THz": 870.0, "log10_of_the_rate_per_second": {"r²SCAN": 0.7, "HSE06": -1.1, "DD-PBE0": -1.9, "HISS": -6.5, "HSE06, relaxed": -1.2}, "range_in_decades": 7.2, "H's_rate_over_D's": 2.2}, "400 °C": {"prefactor_THz": 470.0, "log10_of_the_rate_per_second": {"r²SCAN": 3.6, "HSE06": 2.2, "DD-PBE0": 1.6, "HISS": -2.0, "HSE06, relaxed": 2.2}, "range_in_decades": 5.6, "H's_rate_over_D's": 1.8}}}]}], "note_on_the_runs": "A run of rough relaxations has up to four, with the time of all and the steps of the longest.", "run_times": ["rough r²SCAN relaxations of a search, in our DFT code, 24 runs (156 atoms): 262 to 1,175 s each on 8 vCPUs (AMD EPYC, Intel Xeon).", "rough r²SCAN bands, with their saddles and descents, in our DFT code, 54 runs (156 atoms): 120 to 3,045 s each on 8 vCPUs (AMD EPYC, Intel Xeon).", "r²SCAN saddle search and single point, in our DFT code, 3 runs (156 atoms): 258 to 422 s each on 8 vCPUs (AMD EPYC).", "single points in HSE06, DD-PBE0, HISS, with the search for lower states, in our DFT code, 6 runs (156 atoms): 35 to 46 s each on one H200.", "HSE06 saddle search and single point, in our DFT code, 3 runs (156 atoms): 25 to 30 s each on one H200.", "r²SCAN relaxation and single point, in our DFT code, 3 runs (156 atoms): 245 to 335 s each on 8 vCPUs (AMD EPYC).", "HSE06 relaxation and single point, in our DFT code, 3 runs (156 atoms): 21 to 33 s each on one H200.", "the whole cell's rough r²SCAN force constants, by finite differences, in our DFT code, 4 runs (156 atoms): 142 to 147 s each on one H200."]}